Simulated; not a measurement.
{"title": "Ordered monolayers of R–COOH (R = octadecyl) on bare RuO₂(110)", "method": "Plane-wave PAW DFT in VASP 6.6.1, at 0 K with no vibrations. rev-vdW-DF2 relaxed the structures, and r²SCAN+rVV10, optB88-vdW and BEEF-vdW are single points on those. The three vdW-DFs use VASP's recommended PAW datasets at 500 eV, and r²SCAN+rVV10 harder ones at 600 eV. The single points have real-space projectors, a dipole correction and on a metal a finer mesh of k-points than the relaxations. Smearing is Gaussian, of 0.15 eV on a metal and otherwise 0.03, and energies are extrapolated to none. At each density, rigid molecules with extended chains were packed from random starts, the learned potential PET-MAD-S with D3 relaxed and varied the best of those, and DFT relaxed the lowest few. The free molecule is the lowest of up to four conformers, with its chain extended. A second search on the potential began from the lowest arrangements of the heads and their protons that it had found with ethyl tails.", "known_errors": "This kind of calculation missed our marks against measured monolayers, each of which was compared at its measured density, or else at the one with the lowest energy per molecule. For 33 layers the change of work function was off by 0.5 to 0.6 eV (69 to 87%, by the functional), mostly too negative, which is about as poor as guessing one value. Only 8 of those were measured from a clean face, and there rev-vdW-DF2 was off by 0.4 eV (56%). The tilts of 22 were off by 23° (109%), mostly too large. The thicknesses of 13 were off by 18%, and the densities of 18 by 19%, both mostly too small. The energies are unchecked. A second, harder search of 55 random layers found a packing over 0.1 eV lower for 3 of them, by up to 0.3 eV (16%). It moved their changes of work function, which depend strongly on the packing, by about 0.14 eV (12%) on average, and by up to 1.6 eV. Finer k-points moved 16 layers' energies by at most 0.02 eV (0.3% on average). The layer is a perfect crystal with at most three molecules in its cell, on a flat face. So small a cell can space the heads unevenly, which overstates a layer's crowding. A real layer has disordered chains, domains and pinholes, and may rebuild the face, as thiolates do on Cu, Ag and Au by binding adatoms. The search started from the stated form of the head, with acidic protons free to move, so another form may be lower. No barrier to forming the layer, or to its falling apart, was calculated. The energies leave out the entropy that a gas loses on binding, and any solvent, so they don't by themselves say which density forms. ", "face": {"name": "bare RuO₂(110)", "made": "The slab was cut from the bulk crystal, with 3 trilayers. The lowest is held at the bulk's places. It keeps the lattice constants of r²SCAN+rVV10, and was relaxed again in each layer's own cell.", "caveat": "This slab's lowest state is magnetic in r²SCAN+rVV10, and more weakly so in RPBE, which wasn't checked against a measurement. The values here are with no spin."}, "molecule": {"formula": "C₁₉H₃₈O₂", "smiles": "OC(=O)CCCCCCCCCCCCCCCCCC", "R": "octadecyl"}, "equation": "R–COOH → RCOO* + H*", "notation": "* marks what is on the face, and a negative energy is downhill from the clean face and the gas. The H* is on one of the face's anions. A tilt is from the face's normal, and the thickness runs from the clean face's highest atom to each molecule's highest, both other than H, and is averaged over the cell's molecules. The change of work function is that of the vacuum level over the face, against that under the slab.", "layers": [{"molecules_per_nm²": 5.1, "area_per_molecule_Å²": 19.6, "molecules_in_the_cell": 2, "k_points": "7×7", "energy_of_the_equation_per_molecule_eV": {"rev-vdW-DF2": -3.12, "r²SCAN+rVV10": -3.35, "optB88-vdW": -3.88, "BEEF-vdW": -2.1}, "energy_per_area_in_rev-vdW-DF2_eV_per_nm²": -15.9, "change_of_work_function_eV": {"rev-vdW-DF2": -1.2, "r²SCAN+rVV10": -1.11, "optB88-vdW": -1.18, "BEEF-vdW": -1.1}, "work_function_of_the_clean_slab_eV": {"rev-vdW-DF2": 5.68, "r²SCAN+rVV10": 5.61, "optB88-vdW": 5.75, "BEEF-vdW": 5.78}, "tilt_of_each_tail_degrees": [36, 35], "thickness_Å": 21.0, "gauche_bonds_within_the_cell's_tails": 0, "each_molecule's_bonds_to_the_face_Å": ["none", "O–Ru 2.08, O–Ru 2.09"], "packings_relaxed_with_the_potential": 479, "DFT's_other_packings_above_it_eV_per_molecule": [0.16, 0.32], "doubts": ["Some of these results are doubtful; see the notes after them."], "notes_on_the_results": {"doubts": ["Not every molecule has a bond to the face, going by distances.", "Protons moved as it relaxed. In each cell the molecules have given 1 to the face, where by the equation they give 2. The values are of the relaxed structure.", "A run with spin in rev-vdW-DF2, on the relaxations' k-points, kept 0.9 μB a cell, which the values leave out."]}}, {"molecules_per_nm²": 3.4, "area_per_molecule_Å²": 29.4, "molecules_in_the_cell": 2, "k_points": "5×6", "energy_of_the_equation_per_molecule_eV": {"rev-vdW-DF2": -3.79, "r²SCAN+rVV10": -3.99, "optB88-vdW": -4.51, "BEEF-vdW": -3.12}, "energy_per_area_in_rev-vdW-DF2_eV_per_nm²": -12.9, "change_of_work_function_eV": {"rev-vdW-DF2": -0.87, "r²SCAN+rVV10": -0.77, "optB88-vdW": -0.84, "BEEF-vdW": -0.74}, "work_function_of_the_clean_slab_eV": {"rev-vdW-DF2": 5.68, "r²SCAN+rVV10": 5.62, "optB88-vdW": 5.76, "BEEF-vdW": 5.79}, "tilt_of_each_tail_degrees": [54, 53], "thickness_Å": 15.4, "gauche_bonds_within_the_cell's_tails": 0, "each_molecule's_bonds_to_the_face_Å": ["O–Ru 2.08, O–Ru 2.09", "O–Ru 2.09"], "packings_relaxed_with_the_potential": 476, "DFT's_other_packings_above_it_eV_per_molecule": [0.08, 0.22], "doubts": ["Some of these results are doubtful; see the notes after them."], "notes_on_the_results": {"doubts": ["A run with spin in rev-vdW-DF2, on the relaxations' k-points, kept 1.9 μB a cell, which the values leave out."]}}, {"molecules_per_nm²": 2.55, "area_per_molecule_Å²": 39.2, "molecules_in_the_cell": 1, "k_points": "7×7", "energy_of_the_equation_per_molecule_eV": {"rev-vdW-DF2": -4.06, "r²SCAN+rVV10": -4.31, "optB88-vdW": -4.76, "BEEF-vdW": -3.39}, "energy_per_area_in_rev-vdW-DF2_eV_per_nm²": -10.4, "change_of_work_function_eV": {"rev-vdW-DF2": -0.99, "r²SCAN+rVV10": -0.92, "optB88-vdW": -0.98, "BEEF-vdW": -0.88}, "work_function_of_the_clean_slab_eV": {"rev-vdW-DF2": 5.67, "r²SCAN+rVV10": 5.6, "optB88-vdW": 5.75, "BEEF-vdW": 5.78}, "tilt_of_each_tail_degrees": [64], "thickness_Å": 12.5, "gauche_bonds_within_the_cell's_tails": 0, "each_molecule's_bonds_to_the_face_Å": ["O–Ru 2.09, O–Ru 2.09"], "packings_relaxed_with_the_potential": 239, "DFT's_other_packings_above_it_eV_per_molecule": [0.0, 0.06], "doubts": ["Some of these results are doubtful; see the notes after them."], "notes_on_the_results": {"doubts": ["A run with spin in rev-vdW-DF2, on the relaxations' k-points, kept 1.2 μB a cell, which the values leave out."]}}], "between_the_densities": {"molecules_per_nm²_with_the_lowest_energy_per_molecule": {"rev-vdW-DF2": 2.55, "r²SCAN+rVV10": 2.55, "optB88-vdW": 2.55, "BEEF-vdW": 2.55}, "one_density_is_within_0.05_eV_of_the_lowest_in_every_method": true, "energy_of_each_added_molecule_eV": {"from 2.55 to 3.40 per nm²": {"rev-vdW-DF2": -3.0, "r²SCAN+rVV10": -3.0, "optB88-vdW": -3.8, "BEEF-vdW": -2.3}, "from 3.40 to 5.10 per nm²": {"rev-vdW-DF2": -1.8, "r²SCAN+rVV10": -2.1, "optB88-vdW": -2.6, "BEEF-vdW": 0.0}}, "note": "An added molecule's energy is a small difference between two layers, which magnifies their errors several times."}, "structure_of_one_layer": {"molecules_per_nm²": 3.4, "cell_Å": [[-1.595, 8.712, 0.0], [-6.114, -3.485, 0.0], [0.0, 0.0, 54.0]], "atoms_Å": ["O -5.14 3.48 1.00 held", "Ru -0.80 4.36 2.23 held", "Ru -3.85 2.61 2.23 held", "O -4.94 1.02 2.23 held", "O -2.77 4.21 2.23 held", "O -5.14 3.48 3.46 held", "O -3.38 6.08 4.15", "Ru -5.15 3.47 5.40", "Ru -5.64 -0.01 5.38", "O -3.18 3.61 5.40", "O -4.55 1.58 5.37", "O -3.36 6.08 6.62", "O -5.19 3.39 7.33", "Ru -3.45 6.05 8.55", "Ru -3.89 2.55 8.58", "O -4.97 0.93 8.68", "O -2.83 4.17 8.57", "O -5.19 3.44 9.83", "O -2.57 1.74 1.00 held", "Ru -4.34 -0.87 2.23 held", "Ru -1.28 0.87 2.23 held", "O -2.37 -0.73 2.23 held", "O -6.32 -1.02 2.23 held", "O -2.57 1.74 3.46 held", "O -0.81 4.34 4.14", "Ru -2.58 1.73 5.40", "Ru -3.07 -1.76 5.38", "O -0.61 1.87 5.41", "O -1.98 -0.15 5.37", "O -0.80 4.36 6.64", "O -2.60 1.70 7.33", "Ru -0.84 4.29 8.59", "Ru -1.31 0.82 8.59", "O -2.41 -0.76 8.54", "O -6.33 -1.07 8.56", "O -2.56 1.72 9.93", "O 0.00 -0.00 1.00 held", "Ru -3.37 6.10 2.23 held", "Ru -6.42 4.36 2.23 held", "O -1.39 6.24 2.23 held", "O -5.34 5.95 2.23 held", "O 0.00 -0.00 3.46 held", "O -4.35 -0.89 4.15", "Ru -0.01 -0.01 5.40", "Ru -2.09 5.21 5.38", "O -5.75 5.35 5.41", "O -7.12 3.33 5.37", "O -4.36 -0.86 6.62", "O -0.06 -0.07 7.33", "Ru -4.35 -0.96 8.55", "Ru -6.50 4.27 8.58", "O -1.47 6.15 8.68", "O -5.40 5.86 8.43", "O -0.04 -0.05 9.67", "O -4.15 -1.29 10.60", "C -3.28 -2.06 11.14", "O -2.23 -2.57 10.59", "C -3.54 -2.46 12.57", "C -4.82 -3.32 12.67", "C -4.96 -3.98 14.04", "C -6.24 -4.81 14.17", "C -6.33 -5.54 15.52", "C -7.59 -6.39 15.69", "C -7.67 -7.09 17.05", "C -8.93 -7.94 17.23", "C -9.00 -8.65 18.58", "C -10.26 -9.50 18.76", "C -10.34 -10.20 20.11", "C -11.60 -11.05 20.29", "C -11.68 -11.75 21.65", "C -12.93 -12.61 21.82", "C -13.02 -13.29 23.19", "C -14.28 -14.14 23.36", "C -14.37 -14.81 24.73", "C -15.63 -15.66 24.90", "H -3.64 -1.55 13.19", "H -2.67 -3.03 12.93", "H -4.79 -4.11 11.90", "H -5.70 -2.70 12.44", "H -4.94 -3.21 14.84", "H -4.09 -4.63 14.22", "H -7.12 -4.16 14.04", "H -6.28 -5.55 13.35", "H -6.28 -4.79 16.34", "H -5.44 -6.18 15.65", "H -7.64 -7.14 14.89", "H -8.49 -5.75 15.57", "H -6.77 -7.73 17.18", "H -7.62 -6.34 17.86", "H -9.82 -7.30 17.10", "H -8.98 -8.69 16.42", "H -8.11 -9.28 18.72", "H -8.96 -7.89 19.39", "H -10.31 -10.25 17.95", "H -11.16 -8.86 18.62", "H -9.44 -10.83 20.25", "H -10.30 -9.44 20.92", "H -11.64 -11.81 19.48", "H -12.50 -10.42 20.14", "H -10.78 -12.38 21.79", "H -11.64 -10.98 22.45", "H -12.97 -13.37 21.02", "H -13.83 -11.98 21.67", "H -12.12 -13.92 23.34", "H -12.99 -12.52 23.98", "H -15.17 -13.51 23.20", "H -14.31 -14.92 22.57", "H -13.47 -15.44 24.89", "H -14.33 -14.03 25.52", "H -15.67 -16.14 25.89", "H -15.68 -16.45 24.13", "H -16.54 -15.04 24.80", "O -5.86 1.99 11.72", "C -6.58 0.96 11.69", "O -7.14 0.46 10.64", "C -6.78 0.21 13.00", "C -8.00 -0.69 13.11", "C -8.13 -1.28 14.51", "C -9.37 -2.16 14.68", "C -9.45 -2.82 16.05", "C -10.70 -3.68 16.24", "C -10.76 -4.37 17.60", "C -12.01 -5.23 17.79", "C -12.07 -5.93 19.14", "C -13.33 -6.78 19.32", "C -13.40 -7.48 20.67", "C -14.66 -8.33 20.85", "C -14.72 -9.03 22.21", "C -15.99 -9.86 22.41", "C -16.06 -10.55 23.77", "C -17.34 -11.36 23.98", "C -17.42 -12.04 25.34", "C -18.69 -12.87 25.53", "H -6.77 0.97 13.80", "H -5.85 -0.38 13.14", "H -7.93 -1.52 12.38", "H -8.92 -0.13 12.85", "H -8.15 -0.47 15.26", "H -7.23 -1.88 14.74", "H -10.28 -1.55 14.50", "H -9.38 -2.93 13.88", "H -9.41 -2.05 16.84", "H -8.55 -3.45 16.20", "H -10.75 -4.44 15.44", "H -11.60 -3.05 16.11", "H -9.86 -5.00 17.73", "H -10.71 -3.61 18.41", "H -12.91 -4.59 17.65", "H -12.06 -5.98 16.98", "H -11.18 -6.56 19.27", "H -12.03 -5.17 19.95", "H -13.38 -7.53 18.51", "H -14.23 -6.14 19.19", "H -12.50 -8.12 20.80", "H -13.34 -6.73 21.48", "H -14.71 -9.09 20.05", "H -15.55 -7.69 20.72", "H -13.83 -9.68 22.34", "H -14.66 -8.27 23.02", "H -16.06 -10.62 21.61", "H -16.88 -9.21 22.27", "H -15.18 -11.21 23.90", "H -15.98 -9.78 24.57", "H -18.22 -10.70 23.85", "H -17.42 -12.12 23.18", "H -16.53 -12.69 25.47", "H -17.35 -11.28 26.13", "H -18.71 -13.37 26.50", "H -18.77 -13.65 24.75", "H -19.59 -12.24 25.45", "H -5.52 2.81 10.61", "H -2.10 2.44 10.43"]}, "run_times": ["rev-vdW-DF2 relaxation of a molecule in VASP, with the learned potential PET-MAD-S choosing the steps, 2 runs (59 atoms): 527 to 528 s each on 32 vCPUs (AMD EPYC).", "single points of a molecule in VASP, in rev-vdW-DF2, optB88-vdW, BEEF-vdW (59 atoms): 360 s on 32 vCPUs (Intel Xeon).", "single points of a molecule in VASP, in r²SCAN+rVV10 (59 atoms): 431 s on 32 vCPUs (AMD EPYC).", "search over packings with the learned potential PET-MAD-S and D3, 12 runs (58 to 172 atoms): 557 to 2,394 s each on 32 vCPUs (AMD EPYC, Intel Xeon).", "rev-vdW-DF2 relaxation in VASP, with the learned potential PET-MAD-S choosing the steps, 15 runs (54 to 172 atoms): 2,766 to 32,542 s each on 32 vCPUs (AMD EPYC, Intel Xeon).", "rev-vdW-DF2 relaxation in VASP, with the learned potential PET-MAD-S choosing the steps, 4 runs (36 atoms): 2,344 to 2,527 s each on 16 vCPUs (AMD EPYC, Intel Xeon).", "single points in VASP, in rev-vdW-DF2, optB88-vdW, BEEF-vdW, 6 runs (54 to 172 atoms): 3,327 to 7,803 s each on 32 vCPUs (AMD EPYC).", "single points in VASP, in rev-vdW-DF2, optB88-vdW, BEEF-vdW, 2 runs (36 atoms): 5,122 to 5,223 s each on 16 vCPUs (AMD EPYC, Intel Xeon).", "single points in VASP, in r²SCAN+rVV10, 6 runs (36 to 172 atoms): 4,256 to 14,552 s each on 32 vCPUs (AMD EPYC).", "single points in VASP, in rev-vdW-DF2, with spin, 3 runs (95 to 172 atoms): 1,377 to 5,335 s each on 32 vCPUs (AMD EPYC, Intel Xeon).", "search over packings with the learned potential PET-MAD-S and D3, 6 runs (47 to 95 atoms): 166 to 821 s each on 16 vCPUs (AMD EPYC, Intel Xeon)."]}